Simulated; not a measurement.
{"property": "local vibrational modes of a defect", "host": "4H-SiC", "formula": "SiC", "defect": "P on a site of Si paired with an interstitial C", "symbol": "P_Si–C_i", "charge": "-1", "space_group_of_the_host": "P6_3mc", "series": ["Local modes of an interstitial C paired with another defect, in 4H-SiC", "Local modes of P_Si–C_i in 4H-SiC, by charge", "Local modes of P_Si–C_i(-1) across hosts"], "method": "Every value is calculated by DFT, and not measured, in the plane-wave PAW program VASP 6.6.1, and is in the meta-GGA r²SCAN unless it's under another method's name. The cell has 96 sites, on the lattice of r²SCAN in our DFT code, with one mean-value k-point, a cutoff of 500 eV and the PAW files C_GW_new, P_GW and Si. Its charge has a uniform background, and its forces no correction for that. Each run began with a rough one in PBEsol, from neutral atoms, whose mismatch in charge can set off a BRMIX warning there. The form and spin that it starts from were the lowest at this charge in HSE06, in a search of many sites, shapes and spins in our DFT code, on an earlier build, in which this charge is stable for some Fermi levels. That leaves out states whose carrier spreads into the host's bands. Such a search misses a lower form in about 4% of cases. r²SCAN relaxed that start, and moved each light atom (C#1 and P#2) by ±0.02 Å along three axes. The other force constants began as the perfect supercell's in r²SCAN, with guessed springs for new bonds. Those that a local mode needs were then calculated, by further moves along it, until at least 95% of it lay along calculated moves. That analysis is by our own code. To compare methods, the screened hybrid HSE06 and the GGAs PBEsol and RPBE were each set to relax the defect in that cell, and to move it there along the highest of those modes, up to three (only the highest of a degenerate set), allowing for a small change in their shape. All keep that one lattice. Each method's own would change its values. There is no dispersion term, spin–orbit coupling, temperature or zero-point expansion of the lattice.", "lab_check": "For modes of heavier atoms, r²SCAN passed a check against 45 measured lines in semiconductors, with none in an oxide. It found no mode for one. Its harmonic values of the rest were 2.0% off on average and 9% at worst, and its changes between defects in one host were 8% off, with the right sign in 269 of the 270 that were over 3%. HSE06 was about 2% off, and PBEsol and RPBE 3 to 4% too low. Over both H and heavier atoms, 45 isotope shifts were 4.6% off. Most of the measured lines were read in abstracts, reviews and tables, and no mode in a gap of the host's bands was among them.", "known_error": "In 95 defects in oxides, nitrides and other crystals with wide gaps, a cell of about twice this size changed local modes by 0.5% on average and 2.6% at most, but for one that relaxed otherwise. A 2×2×2 k-mesh changed those of about 120 defects by 0.2% on average and 3% at most. Harder PAW files at 950 eV changed 115 defects' modes by 0.5% on average and 7% at most. Moving every atom changed three defects' by at most 0.2%. A mode near a band's edge can count as local in one cell and not in another, and one can be missed if it's weakly localised, above all in a gap, or if it lies mostly on a displaced neighbour. Under 1,000 cm⁻¹ HSE06's values, which come from its forces, are now and then rough. ", "definitions": "A local mode here lies outside the perfect crystal's phonon bands (over 1% above their top, or in a gap and 2.5% clear of them), and has at least 30% of its kinetic energy on the light atoms and their neighbours. The defect's other atoms may have modes of their own, which are given apart, and only where they were calculated and lie over 2% above the bands. The point group is that of the atoms within about 3 Å of the defect, to 0.05 Å. Modes that it makes degenerate are given as one, at their mean, since the cell's shape and its k-points can split them, and can lower the point group too. Wavenumbers are harmonic unless they're called anharmonic, and are for each element's commonest isotope. Whether a mode shows in infrared absorption or Raman scattering isn't calculated. A light atom's force constants and own wavenumbers are with every other atom held, along its three principal axes, and aren't lines of a spectrum. Its quartiles are those of the wavenumbers among which its kinetic energy along that axis is shared once all atoms move. Inside the host's bands these are rough, since they rest mostly on the perfect crystal's force constants, and are no sharp lines. A small v is a vacancy.", "structure_in_r²SCAN": {"shape": "One C lies between the sites, with 1 C at 1.45 Å, 1 P at 1.63 Å and 3 Si at 1.92 to 2.23 Å. One P lies 0.38 Å from a 4-fold site of Si, with 4 C at 1.63 to 1.83 Å. Those two atoms are 1.63 Å apart.", "point_group": "C1, but within 0.15 Å of Cs", "atoms_Å": {"C#1": "0.000 0.000 0.000", "P#2": "-0.043 -1.623 -0.084", "C#3": "-0.073 0.960 -1.087", "C#4": "1.455 -2.277 -0.872", "C#5": "-1.558 -2.258 -0.869", "C#6": "-0.054 -1.580 1.746", "Si#7": "-0.051 0.400 1.882", "Si#8": "1.501 1.466 -0.277", "Si#9": "-1.628 1.497 -0.292", "C#10": "-0.054 0.463 4.062"}, "largest_force_left_eV/Å": 0.005}, "electrons_in_r²SCAN": {"net_spin_μB": 0, "least_gap_within_one_spin_at_the_k_point_eV": 1.74, "energies_of_other_net_spins_above_it_unrelaxed_eV": {"2 μB": 1.74}}, "top_of_the_host's_phonon_bands_in_r²SCAN": "956 cm⁻¹, from the force constants of a perfect cell of 160 sites. Those lack the long-range field of the longest longitudinal optical waves, which may lie higher, or in a gap. Without that field a gap among the optical bands can also close, and a mode in it then isn't listed.", "local_modes": [{"r²SCAN_wavenumber_cm⁻¹": 1407, "degeneracy": 1, "lies": "47% above the host's phonon bands", "motion": "C#1 moves to and fro between C#3 and P#2, lengthening one distance as it shortens the other: an asymmetric stretch.", "shares_of_its_kinetic_energy": {"C#1": 0.67, "C#3": 0.27, "P#2": 0.05}, "moves_for_a_longest_of_1": {"C#1": "0.01 -0.91 0.40", "P#2": "0.00 0.17 0.02", "C#3": "-0.05 0.33 -0.54", "C#6": "0.00 0.07 -0.09"}, "changes_of_bonds_with_those_moves": {"C#1–C#3": 1.54, "C#1–P#2": -1.06, "C#1–Si#7": -0.21, "C#1–Si#8": 0.71, "C#1–Si#9": 0.7, "P#2–C#6": -0.11}, "direction_of_C#1's_move": "66° from the c axis", "isotopes_in_r²SCAN": [{"change": "¹³C in place of ¹²C at C#1", "wavenumber_cm⁻¹": 1370, "shift_cm⁻¹": -36.1}, {"change": "¹³C in place of ¹²C at C#3", "wavenumber_cm⁻¹": 1392, "shift_cm⁻¹": -14.2}], "by_method_cm⁻¹": {"r²SCAN": 1407, "HSE06": 1430, "PBEsol": 1390, "RPBE": 1383}, "methods'_range_as_%_of_their_mean": 3.3}, {"r²SCAN_wavenumber_cm⁻¹": 1051, "degeneracy": 1, "lies": "10% above the host's phonon bands", "motion": "It's shared by C#1 and P#2.", "shares_of_its_kinetic_energy": {"C#1": 0.41, "C#3": 0.37, "P#2": 0.1}, "moves_for_a_longest_of_1": {"C#1": "0.04 0.75 0.66", "P#2": "-0.01 -0.31 -0.02", "C#3": "0.04 0.08 -0.95", "C#6": "0.02 -0.02 0.06", "Si#7": "0.00 -0.03 -0.04", "Si#8": "0.05 0.05 0.05", "Si#9": "-0.07 0.06 0.06"}, "changes_of_bonds_with_those_moves": {"C#1–C#3": 0.76, "C#1–P#2": 1.1, "C#1–Si#7": -0.85, "C#1–Si#8": -0.4, "C#1–Si#9": -0.3, "P#2–C#4": -0.1, "P#2–C#5": -0.12}, "direction_of_C#1's_move": "49° from the c axis", "isotopes_in_r²SCAN": [{"change": "¹³C in place of ¹²C at C#1", "wavenumber_cm⁻¹": 1035, "shift_cm⁻¹": -16.2}, {"change": "¹³C in place of ¹²C at C#3", "wavenumber_cm⁻¹": 1036, "shift_cm⁻¹": -15.0}], "by_method_cm⁻¹": {"r²SCAN": 1051, "HSE06": 1062, "PBEsol": 1024, "RPBE": 1029}, "methods'_range_as_%_of_their_mean": 3.6}, {"r²SCAN_wavenumber_cm⁻¹": 659, "degeneracy": 1, "lies": "in the gap between the host's phonon bands, from 627 to 740 cm⁻¹", "shares_of_its_kinetic_energy": {"C#6": 0.26, "P#2": 0.13, "C#3": 0.12, "C#1": 0.1, "C#10": 0.08, "Si#7": 0.06}, "moves_for_a_longest_of_1": {"C#1": "-0.03 0.02 0.61", "P#2": "0.01 0.26 -0.35", "C#3": "-0.02 -0.65 0.18", "C#4": "-0.03 0.13 -0.11", "C#5": "0.04 0.14 -0.11", "C#6": "-0.05 0.72 0.69", "Si#7": "0.01 -0.21 -0.23", "Si#8": "-0.03 -0.01 0.07", "Si#9": "0.05 -0.01 0.06", "C#10": "0.01 0.03 -0.55"}, "changes_of_bonds_with_those_moves": {"C#1–C#3": -0.13, "C#1–P#2": -0.19, "C#1–Si#7": -0.87, "P#2–C#6": 1.05}, "isotopes_in_r²SCAN": [{"change": "¹³C in place of ¹²C at C#1", "wavenumber_cm⁻¹": 657, "shift_cm⁻¹": -2.3}, {"change": "¹³C in place of ¹²C at C#6", "wavenumber_cm⁻¹": 654, "shift_cm⁻¹": -5.0}], "by_method_cm⁻¹": {"r²SCAN": 659, "HSE06": 669, "PBEsol": 648, "RPBE": 651}, "methods'_range_as_%_of_their_mean": 3.2}], "light_atoms_in_r²SCAN": [{"atom": "C#1", "neighbours_Å": {"C#3": 1.452, "P#2": 1.625, "Si#7": 1.925, "Si#8": 2.116, "Si#9": 2.231}, "principal_axes": [{"axis": "-0.01 0.96 -0.29", "force_constant_eV/Å²": 64.8, "own_wavenumber_cm⁻¹": 1212, "quartiles_cm⁻¹": [1050, 1410, 1410]}, {"axis": "-0.03 -0.29 -0.96", "force_constant_eV/Å²": 29.9, "own_wavenumber_cm⁻¹": 822, "quartiles_cm⁻¹": [620, 800, 1050]}, {"axis": "1.00 0.00 -0.03", "force_constant_eV/Å²": 4.75, "own_wavenumber_cm⁻¹": 328, "quartiles_cm⁻¹": [180, 200, 370]}]}, {"atom": "P#2", "neighbours_Å": {"C#1": 1.625, "C#4": 1.815, "C#5": 1.822, "C#6": 1.83}, "principal_axes": [{"axis": "0.01 1.00 0.06", "force_constant_eV/Å²": 50.2, "own_wavenumber_cm⁻¹": 664, "quartiles_cm⁻¹": [360, 490, 790]}, {"axis": "0.09 0.06 -0.99", "force_constant_eV/Å²": 28.6, "own_wavenumber_cm⁻¹": 501, "quartiles_cm⁻¹": [330, 410, 590]}, {"axis": "1.00 -0.02 0.09", "force_constant_eV/Å²": 27.4, "own_wavenumber_cm⁻¹": 491, "quartiles_cm⁻¹": [330, 410, 580]}]}], "bonds_by_method_Å": {"C#1–C#3": {"r²SCAN": 1.452, "HSE06": 1.449, "PBEsol": 1.446, "RPBE": 1.453}, "P#2–C#1": {"r²SCAN": 1.625, "HSE06": 1.625, "PBEsol": 1.638, "RPBE": 1.639}}, "host_crystal": {"primitive_cell_Å": ["3.0779 0.0000 0.0000", "-1.5390 2.6655 0.0000", "0.0000 0.0000 10.0772"], "supercell_matrices": {"96 sites": [[4, 2, 0], [-2, 2, 0], [1, 2, 1]]}}, "run_times": ["r²SCAN relaxation, force constants and local modes, in VASP, in the small cell (97 atoms): 3,466 s on 16 vCPUs (Intel Xeon).", "HSE06 relaxation and displacements, in VASP, in the small cell (97 atoms): 1,334 s on 32 vCPUs (AMD EPYC).", "PBEsol relaxation and displacements, in VASP, in the small cell (97 atoms): 279 s on 16 vCPUs (AMD EPYC).", "RPBE relaxation and displacements, in VASP, in the small cell (97 atoms): 216 s on 16 vCPUs (AMD EPYC).", "r²SCAN single point at another spin, in VASP, in the small cell (97 atoms): 83 s on 16 vCPUs (AMD EPYC)."]}